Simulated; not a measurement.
{"property": "cleavage with guests", "host": "Ru", "host_structure": "hcp", "plane": "(0 0 0 1)", "guest": "Co on Ru sites", "coverage": "15.79 per nm², which is 1 in 1 of the plane's own cells", "series": ["The cleavage of hcp Ru on (0 0 0 1), with guests on Ru sites, 1 in 1 cell", "The cleavage of hcp Ru on (0 0 0 1), with Co on Ru sites"], "definition": "The guests lie in an ordered sheet at the cut. The work of separation is the energy to part the crystal at a cut, per unit area, and so is the sum of the two new faces' energies. The rigid one moves the two sides apart with no atom relaxed, and the traction is its slope with the opening. The relaxed work's change for each guest is the guest's energy on the new face less that in the crystal, which is the segregation energy in Rice and Wang's theory of embrittlement. A negative one weakens the crystal. The number of guests is fixed, as in a fast fracture, and every cell is neutral. The relaxed work takes them from their lowest form in the crystal to their lowest on a face, and the rigid one parts the crystal as it has relaxed around them. The rigid values are those of one cut. The cut one layer further along, or one that leaves the guests on the other half, can be weaker. Other defects of the same atoms in the crystal, such as an interstitial guest beside a vacancy, weren't searched, and may be lower. The z axis is the plane's normal, so a slab's upper face is (0 0 0 1).", "method": "r²SCAN in VASP 6.6.1 (a patched build), on 8 sites that are 17.0 Å thick, in a cell of 2.70 × 2.70 Å at 60°, with about 12.5 Å of vacuum once they're apart. The learned potential PET-MAD ranked the plane's cuts, of which r²SCAN's lowest was taken, and searched the clean faces for a reconstruction in this cell. It then relaxed the guest from the faces' outermost Ru sites, and from each sort of Ru site in the crystal, in 22 relaxations. r²SCAN relaxed the lowest forms, and every value and structure here is DFT's. In the crystal the plane's lattice and the cell's lean were held, and its height relaxed on the coarser mesh, so the traction at no opening isn't quite zero. The guest started from 6 and 2 μB, which VASP spreads over all its valence electrons, so that its d shell gets under half. In the guest's relaxations, the host's own atoms were given moments only on a face whose clean form has some. Proposed forms in which a layer peels off, or a whole dense plane of a clean face slides onto other sites, were left out, since in a metastable crystal they begin another phase. The slab's middle, with 2 of its atoms, was held as in the crystal. The rest was relaxed on 100 k-points, and the energy is on 289 k-points, with Methfessel–Paxton smearing of 0.16 eV and, where its faces differ, a dipole correction. A relaxation had that only if the slab has a gap and its two vacuum levels differ by over 1 eV. The closed cell has the same points in the plane, and its cut was opened by lengthening its third vector, with fewer points along that as it opens, which can move the curve's tail by up to 3% of the work. All values are from plane waves to 600 eV and the PAW datasets Ru_sv_GW and Co_sv_GW. Stresses were corrected for the basis's Pulay stress. Moments, parallel on each face, were tried on any d elements among the atoms that lose bonds. A magnetic state is given if it's over 4 meV lower, so where moments are just setting in, a traction can be too high by a few per cent of the peak. PBEsol, RPBE and r²SCAN+rVV10 repeated the key energies, and the traction at r²SCAN's peak, as single points on its structures, strained to their own lattices, but for r²SCAN+rVV10, which is on r²SCAN's. The other functionals had the starting moments of r²SCAN's magnetic states, and tried no others. Bader's charges are from critic2. Neighbours are listed out to 3.22 Å, or to 1.22 times the nearest one's distance if that is more, and gaps are those on the k-mesh. There is no spin–orbit coupling, zero-point motion or temperature.", "known_errors": "On the cases calculated so far, the main method missed its check against published measurements, most of them taken from abstracts or at second hand: against solutes' measured enthalpies of segregation to elements' surfaces, the sign was right in 63 of 69. The size was off by 85% (0.33 eV) at the median of 30, and typically 1.7 times the measured one, and the order was right in 87% of the pairs whose measurements differ by over 30%. In a few tests, a finer k-mesh, a thicker slab or single points in a second code, our DFT code, moved a guest's change in the relaxed work by about 0.01 eV, or under 1% of its cell's work. A harder search of 9 random cases moved none by over 0.01 eV. Those forms are included, but a face, or a guest on a site, may have a lower one too. The changes in the rigid work and the traction depend far more on the guest's form, and on how it lies to the cut: with N in AlN, two equally low forms give the first as 0.0 and −1.0 eV. ", "change_in_the_relaxed_work_eV_per_guest": {"r2SCAN": -0.34, "PBEsol": -0.21, "RPBE": -0.24, "r2SCAN+rVV10": -0.37}, "agreement_on_that_change": "The methods agree on the sign. They span 0.16 eV, or 55% of their mean size.", "change_in_the_relaxed_work_percent": {"r2SCAN": -15.5, "PBEsol": -8.9, "RPBE": -12.7, "r2SCAN+rVV10": -14.5}, "change_in_the_rigid_work_eV_per_guest": {"r2SCAN": -0.39, "PBEsol": -0.24, "RPBE": -0.29, "r2SCAN+rVV10": -0.42}, "change_in_the_peak_traction_percent": {"r2SCAN": -15.6, "PBEsol": -11.5, "RPBE": -15.1, "r2SCAN+rVV10": -15.4}, "agreement_on_the_traction's_change": "The methods agree on the sign. They span 4.1 percentage points, or 28% of their mean size.", "relaxed_work_of_separation_J_per_m2": {"with_guests": {"r2SCAN": 4.76, "PBEsol": 5.48, "RPBE": 4.17, "r2SCAN+rVV10": 5.49}, "clean": {"r2SCAN": 5.63, "PBEsol": 6.02, "RPBE": 4.78, "r2SCAN+rVV10": 6.42}}, "peak_traction_GPa": {"with_guests": {"r2SCAN": 32.6, "PBEsol": 36.4, "RPBE": 29.0, "r2SCAN+rVV10": 34.7}, "clean": {"r2SCAN": 38.7, "PBEsol": 41.2, "RPBE": 34.1, "r2SCAN+rVV10": 41.1}}, "cut": {"bonds_broken_in_the_cell": "3 Ru–Ru of 2.64 Å", "outermost_atoms": "1 Ru on both faces", "gap_between_its_atomic_planes_ang": 2.13}, "perfect_crystal_r2SCAN": {"space_group": "P6_3/mmc (194)", "conventional_cell_to_which_the_indices_refer": {"a_ang": 2.704, "c_ang": 4.26, "gamma": 120.0}, "atoms": [{"element": "Ru", "neighbours_ang": "6 Ru at 2.641, 6 Ru at 2.704", "bader_charge_e": 0.0}]}, "guest_in_the_crystal_r2SCAN": {"distance_from_the_cut's_middle_ang": 1.02, "neighbours_ang": "6 Ru at 2.570, 6 Co at 2.704", "bader_charge_e": 0.17, "moment_muB": 1.82, "expansion_along_the_normal_on_the_coarser_mesh_ang": -0.27, "that_on_the_finer_mesh_estimated_from_its_remaining_stress_ang": -0.22, "starts_on_the_coarser_mesh": [{"start": "one of the search's, from 6 μB on the guest", "ended": "as the one given"}, {"start": "one of the search's, from 2 μB on the guest", "energy_eV": 0.0}], "structure": {"cell_ang": [[2.704, 0.0, 0.0], [1.352, 2.342, 0.0], [0.0, 0.0, 16.774]], "atoms_ang": ["Ru -1.352 -0.781 0.993", "Ru -1.352 0.781 3.085", "Ru -1.352 -0.781 5.214", "Ru -1.352 0.781 7.338", "Ru -1.352 -0.781 9.463", "Ru -1.352 0.781 11.592", "Ru -1.352 -0.781 13.684", "Co -1.352 0.781 15.725"]}}, "guest_on_a_face_r2SCAN": {"face": "upper", "height_over_the_host's_outermost_atom_ang": 1.98, "neighbours_ang": "3 Ru at 2.522, 6 Co at 2.704", "bader_charge_e": 0.08, "moment_muB": 2.03, "work_function_eV": {"upper_face": 4.39, "lower_face": 4.98}, "moment_muB_per_cell": 2.19, "starts_on_the_coarser_mesh": [{"start": "one of the search's, from 6 μB on the guest", "ended": "as the one given"}, {"start": "one of the search's, from 2 μB on the guest", "energy_eV": 0.0}], "structure": {"cell_ang": [[2.704, 0.0, 0.0], [1.352, 2.342, 0.0], [0.0, 0.0, 27.4]], "atoms_ang": ["Ru -1.351 -0.780 6.342", "Ru -1.351 0.781 8.381", "Ru -1.351 -0.780 10.520", "Ru -1.351 0.781 12.641", "Ru -1.351 -0.780 14.771", "Ru -1.351 0.781 16.900", "Ru -1.351 -0.780 18.996", "Co -1.351 0.781 20.976"]}}, "clean_slab_r2SCAN": {"work_function_eV": 5.0, "largest_move_from_the_crystal's_sites_ang": 0.09}, "rigid_opening_with_guests_r2SCAN": {"columns": ["opening_ang", "energy_J_per_m2", "traction_GPa", "largest_moment_muB"], "rows": ["0 | 0.0 | 0.54 | 1.82", "0.25 | 0.368 | 24.3 | 1.98", "0.45 | 0.938 | 31.1 | 2.03", "0.65 | 1.583 | 32.6 | 2.06", "0.9 | 2.367 | 29.5 | 2.07", "1.4 | 3.527 | 17.1 | 2.07", "2.2 | 4.378 | 6.38 | 2.06", "apart | 4.83 | – | 2.05"]}, "rigid_opening_clean_r2SCAN": {"columns": ["opening_ang", "energy_J_per_m2", "traction_GPa"], "rows": ["0 | 0.0 | 0.31", "0.25 | 0.505 | 33.1", "0.45 | 1.229 | 38.5", "0.5 | 1.42 | 38.7", "0.65 | 1.99 | 37.7", "0.9 | 2.877 | 33.4", "1.4 | 4.244 | 21.6", "2.2 | 5.339 | 7.54", "apart | 5.824 | –"]}, "run_times": ["r²SCAN relaxation of the crystal, in VASP (2 atoms): 491 s on 16 vCPUs (AMD EPYC).", "a search of cuts and their faces on the learned potential PET-MAD (8 atoms): 147 s on 16 vCPUs (AMD EPYC).", "r²SCAN relaxation of a slab, in VASP, 4 runs (8 atoms): 149 to 918 s each on 16 vCPUs (AMD EPYC, Intel Xeon).", "r²SCAN trial of moments, in VASP (8 atoms): 485 s on 16 vCPUs (AMD EPYC).", "r²SCAN relaxation of a slab, from a shake, in VASP (8 atoms): 817 s on 16 vCPUs (AMD EPYC).", "a search of faces in a wider cell on the learned potential PET-MAD (8 atoms): 88 s on 16 vCPUs (AMD EPYC).", "a search of a guest's sites on the learned potential PET-MAD (8 atoms): 72 s on 16 vCPUs (AMD EPYC).", "r²SCAN single point of the closed cell, in VASP, 3 runs (8 atoms): 177 to 666 s each on 16 vCPUs (AMD EPYC, Intel Xeon).", "r²SCAN single point of a slab, in VASP, 4 runs (8 atoms): 222 to 1,865 s each on 16 vCPUs (AMD EPYC).", "r²SCAN single point of a partly opened cut, in VASP, 13 runs (8 atoms): 186 to 691 s each on 16 vCPUs (AMD EPYC, Intel Xeon).", "PBEsol relaxation of the crystal, in VASP (2 atoms): 73 s on 16 vCPUs (AMD EPYC).", "PBEsol single point of the closed cell, in VASP, 3 runs (8 atoms): 90 to 437 s each on 16 vCPUs (AMD EPYC).", "PBEsol single point of a slab, in VASP, 4 runs (8 atoms): 94 to 463 s each on 16 vCPUs (AMD EPYC).", "PBEsol single point of a partly opened cut, in VASP, 2 runs (8 atoms): 119 to 308 s each on 16 vCPUs (AMD EPYC).", "RPBE relaxation of the crystal, in VASP (2 atoms): 80 s on 16 vCPUs (AMD EPYC).", "RPBE single point of the closed cell, in VASP, 2 runs (8 atoms): 126 to 230 s each on 16 vCPUs (AMD EPYC).", "RPBE single point of a slab, in VASP, 4 runs (8 atoms): 101 to 614 s each on 16 vCPUs (AMD EPYC, Intel Xeon).", "RPBE single point of a partly opened cut, in VASP, 2 runs (8 atoms): 177 to 334 s each on 16 vCPUs (AMD EPYC).", "r²SCAN+rVV10 single point of the closed cell, in VASP, 2 runs (8 atoms): 193 to 524 s each on 16 vCPUs (AMD EPYC).", "r²SCAN+rVV10 single point of a slab, in VASP, 4 runs (8 atoms): 227 to 1,046 s each on 16 vCPUs (AMD EPYC).", "r²SCAN+rVV10 single point of a partly opened cut, in VASP, 2 runs (8 atoms): 249 to 593 s each on 16 vCPUs (Intel Xeon).", "r²SCAN relaxation of the crystal with its guest, in VASP, 2 runs (8 atoms): 776 to 872 s each on 16 vCPUs (AMD EPYC)."]}